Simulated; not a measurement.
{"formula": "Fr2PbI2Cl2", "space_group": "I4/mmm", "property": "orbital make-up of the electronic states", "method": {"name": "r²SCAN+rVV10, with Löwdin's projections of the states", "program": "our DFT code", "known_error": "In our tests on 61 crystals, our DFT code and VASP agreed within 0.05 eV on a centre and 1 point on a share nine times in ten, but another choice of orbitals often changes a share by 10 to 60% of itself, and typically moves a centre by 0.1 eV, or by 0.3 for an early metal's d and 0.7 for a metal's p."}, "notes": ["Our DFT code projects the states on free atoms' orbitals, made orthogonal by Löwdin's method, and our own script averages over energy, so counts and shares are approximate.", "A shell's centre is the mean energy of the middle 80% of its filled states, over all its element's atoms, and its marks are the means around their 10% and 90% points. Its count includes its share of the bonds, so a formally empty shell has one too.", "Energies are from the valence-band top, and states are counted down to −17 eV. A shell may have gaps between its marks, so its centre is a mean and needn't be a level. Weight in a distant band can pull a mark far out, and the centre too.", "The shares of the highest filled and the lowest empty state are means over any states that are degenerate with them. Those within 0.3 eV can differ, since a flatter band nearby can outweigh that state.", "The rest of the states lies in shells that aren't named, such as most elements' outer s, or in no orbital, as between the atoms. Most metals' empty p shells aren't projected on, so their neighbours' counts and shares take in part of that weight.", "These states are calculated without spin–orbit coupling, which would split I 5p and Pb 6p.", "The remaining notes are on the crystal's structure and ground state.", "Nearly all the compounds of Fr from which the hull is built are copies of like elements' compounds, so a missing competing phase is likelier than usual.", "Without spin–orbit coupling, the gap in r²SCAN+rVV10 of a halide of Tl or Pb is typically about 10% too narrow.", "With spin–orbit coupling a gap in r²SCAN+rVV10 is usually too narrow, so it needn't be nearer the real one than the gap without."], "values": {"filled_shells": {"Pb 6s": {"electrons_per_atom": 2.0, "centre_eV": -6.66, "lower_mark_eV": -8.9, "upper_mark_eV": -0.9}, "Pb 6p": {"electrons_per_atom": 1.4, "centre_eV": null, "lower_mark_eV": null, "upper_mark_eV": -1.6}, "I 5p": {"electrons_per_atom": 5.6, "centre_eV": -1.03, "lower_mark_eV": -2.0, "upper_mark_eV": -0.6}, "Cl 3p": {"electrons_per_atom": 5.6, "centre_eV": -2.67, "lower_mark_eV": -4.4, "upper_mark_eV": -1.8}}, "shares_within_0.3_eV_of_the_valence_band_top_percent": {"I 5p": 55, "Cl 3p": 21, "Pb 6s": 20, "Pb 6p": 2, "the rest": 3}, "shares_within_0.3_eV_of_the_conduction_band_bottom_percent": {"Pb 6p": 81, "I 5p": 2, "Cl 3p": 2, "the rest": 15}, "shares_of_the_highest_filled_state_percent": {"I 5p": 40, "Cl 3p": 33, "Pb 6s": 25, "the rest": 2}, "shares_of_the_lowest_empty_state_percent": {"Pb 6p": 81, "I 5p": 2, "the rest": 17}}, "structure": {"cell": {"a": 5.673, "c": 19.113}, "sites": [["Fr", "4e", 0, 0, 0.3707], ["Pb", "2a", 0, 0, 0], ["I", "4e", 0, 0, 0.1677], ["Cl", "4c", 0, 0.5, 0]], "relaxed_in": "r²SCAN+rVV10", "starting_structure": "a guess, made by putting other elements into another crystal's structure, with its cell estimated from like compounds, by learned potentials and a fit to DFT's volumes"}, "ground_state": {"method": "r²SCAN+rVV10", "program": "our DFT code", "energy_above_hull_meV_per_atom": 0, "magnetic_order": "none"}, "notes_on_the_results": {"notes": ["Part of Pb 6p lies far down, among the s bands, which pull its lower mark down to −14.0 eV, and can pull its centre too, which comes out at −4.53 eV, so neither is given as a value."]}, "run_times": {"this_property": ["Our DFT code, r²SCAN+rVV10 single point with density of states (7 atoms, 5×5×5 k-mesh, 10×10×10 k-mesh for the density of states): 25 s on 16 vCPUs (Intel Xeon)."]}}